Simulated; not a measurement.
{"film": "amorphous In–Ga–Zn oxide (In:Ga:Zn = 1:3:2)", "defect": "one F in place of an O", "series": "F atoms in place of O in amorphous In–Ga–Zn oxide (In:Ga:Zn = 1:3:2), from site to site", "method": "Plane-wave PAW DFT in our DFT code, at the one k-point (¼, ¼, ¼) and at the film's own fixed lattice. r²SCAN found the structures, with the middle of a smooth cutoff at 330 eV in the searches and then at 540 eV. HSE06, DD-PBE0 and HISS are single points at those structures, at 510 eV. DD-PBE0 has 1/ε∞ = 0.294 of exact exchange, by the film's calculated ε∞, and HISS is a double range-separated hybrid. An even number of electrons was relaxed without spin, and then tested for a lower magnetic state in r²SCAN, but not in the hybrids. \"HSE06, relaxed\" is no single point, but has each structure converged again in HSE06. At each charge DFT relaxed starting structures about the site. Where a first round of those gave a form of the wanted sort, with an even number of electrons, a learned potential proposed more. The lowest form of that sort was taken, which needn't be the lowest in the cell. Where hops were searched, it then settled, step by step, into any lower minimum that it reaches with its charge kept, either over less than 0.2 eV or, if that minimum is no hop away, by a way no higher than its lowest hop. The film wasn't annealed about it. At +1 it's the ion F⁻ at the chosen O's site, or within 2.5 Å of it. At −1, r²SCAN searched for a form that traps two further electrons on metals, of which one lies within 4.2 Å of that site or of the ion. Where there is none, or the level (+1/−1) lies over the conduction edge, it's a shallow donor as far as this search shows, and any such trap is at most metastable. Its starts had the ion at or beside its site, so that form and level are for an ion that has had no time to diffuse away. Parting into a neutral vacancy and a distant ion is often lower, and is estimated apart, where both were calculated. That adds the vacancy's formation energy to that of the added ion that is its cell's lowest in r²SCAN, with no interaction or barrier. Charge 0 wasn't searched, since all three traps of one electron that we tested gave it to the band in a larger cell. A hop moves the defect by over 1.5 Å, or changes which anions are bonded to each other. It keeps its charge all the way, and in r²SCAN has a barrier back of at least 0.15 eV. Ways on which the charge leaves for a band weren't aimed at, and don't count. A move of under 2.5 Å counts only if the ion both loses a metal and gains one. Changing places with an O was hardly searched. A hop may only cross the void that it's in, and leaving that can take several times as much, so the lowest doesn't show how mobile it is. Its hops were aimed at places between the film's atoms. Most leave its own site vacant, though an O may move in. Those by way of a second vacancy, which may be far lower, weren't searched. A hop's barrier is r²SCAN's highest saddle over the start, with no zero-point energy or correction for images. Where it has several, those within 0.1 eV of that one were tested too, and some lower ones, as where its prefactor is large. Its rate adds the waiting time over any of them that lengthens the wait by a quarter or more in some method. An untested one may still be the slowest. A rate is along that one way, and counts no time in any minimum but the start. A hop's end may fall further. A single hop may be undone, so these aren't the activation energies of diffusion. Climbing-image nudged elastic bands (NEBs) ran towards the likeliest neighbouring minima. A saddle was sought at each hump, and any that converged was relaxed down both sides, until saddles, or NEBs with no hump, joined the two ends, or a few rounds had run. The lowest hops found are given, with each sort of end in turn. Rates are from harmonic transition-state theory with quantum modes and no thermal expansion, times Skodje and Truhlar's tunnelling factor for a parabolic barrier. A prefactor is one saddle's rate divided by exp(−barrier/kT), so it includes the zero-point energy, which the barrier leaves out. Every method's rate has r²SCAN's prefactor, in which any other mode within 15 cm⁻¹ of zero counts as 15. The modes are the whole cell's, at the lower cutoff. Structures and charges are r²SCAN's. A way that was still unjoined after a few rounds of NEBs was dropped, unless those put it under every joined hop, in which case more were run. In, Ga and Zn count as bonded to O, F or N within 2.65, 2.35 and 2.5 Å, and to Cl within 0.35 more. Two anions are bonded within 2.1 Å, or 2.3 with Cl. A metal's count of O leaves out an added O₂. Its bond to O is broken or made if it passes that length by 0.15 Å on both sides.", "film's_making": "The film is modelled by 8 cubic, periodic and stoichiometric cells of 168 atoms, with no surface and no hydrogen of their own. A learned potential cooled each from a melt, at 10 K/ps from 1,900 to 700 K, at no pressure. r²SCAN relaxed the cells to zero pressure, though a cube keeps a shear stress of about 1 GPa, and aged them: it put a vacancy (neutral, and +2) or a proton at each O, or a hydride beside each metal atom, relaxed, undid that and relaxed again, and kept any form that was over 0.04 eV lower with no O–O or metal–metal bond. A wider search can still find lower ones. A sputtered or ALD film isn't made so, and its structure may differ.", "known_errors": "At 14 sites of seven such defects in two compositions, r²SCAN's search was repeated with about twice the starts and paths. Two, of F and Cl in an O's place, found lower starts and hadn't ended. Of the others' 14 lowest barriers, eight stayed within 0.05 eV, and six fell, by 3 to 23%, so a lower hop is often missed. Converged again in cells four times as large, in r²SCAN at the lower cutoff, 13 barriers moved by 0.06 eV (root mean square; 4% of their mean), and one of them by about 20%. Another, which moves 26 atoms, didn't converge there. At the same structures, 94 r²SCAN barriers, none of them O₂'s, differed in VASP by 0.05 eV (root mean square; 4% of their mean), and the oxide ion's by 9%. Against the RPA at the same structures, 131 barriers of F, Cl, N₂ and the oxide ion differed by 8% in r²SCAN, 4% in HSE06, 5% in DD-PBE0 and 14% in HISS (root mean squares, over their mean of 1.3 eV). These defects' prefactors weren't tested, and nor was the harmonic approximation.", "lab_check": "We know of no measured barrier or rate that is surely this defect's, so these values are unchecked.", "cell": {"atoms": "In12 Ga36 Zn24 O96", "side_Å": 12.78, "film's_density_g/cm³": 5.48}, "site": "cell 3, site 119 (InGaZn), an O that was chosen at random, apart from its cell's others", "charges": [{"charge": "+1", "start": {"it_is": "a fluoride ion", "its_anions": [{"atom": "F", "its_metals_(and_how_many_O_each_has)": "Ga at 1.91 Å (4 O), Zn at 2.15 Å (4 O), In at 2.63 Å (5 O)", "Bader_charge_e": -0.8}]}, "search": "18 relaxations at neighbouring places, 22 NEBs and 11 saddles, some of which may be the same", "hops": "None is given.", "barriers_of_the_other_hops_that_were_found,_in_r²SCAN_at_the_lower_cutoff_eV": [2.37, 2.84, 2.96, 3.09]}], "note_on_the_runs": "A run of rough relaxations has up to four, with the time of all and the steps of the longest.", "run_times": ["rough r²SCAN relaxations of a search, in our DFT code, 5 runs (168 atoms): 387 to 1,789 s each on 4 vCPUs (AMD EPYC, AMD EPYC 9755, Intel Xeon).", "rough r²SCAN bands, with their saddles and descents, in our DFT code, 22 runs (168 atoms): 367 to 7,615 s each on 4 vCPUs (AMD EPYC, AMD EPYC 9755, Intel Xeon).", "r²SCAN relaxation and single point, in our DFT code (168 atoms): 219 s on 8 vCPUs (AMD EPYC 9755).", "single points in HSE06, DD-PBE0, HISS, with the search for lower states, in our DFT code (168 atoms): 39 s on one H100.", "HSE06 relaxation and single point, in our DFT code (168 atoms): 23 s on one H100.", "the whole cell's rough r²SCAN force constants, by finite differences, in our DFT code, 2 runs (168 atoms): 219 to 291 s each on one H100."]}